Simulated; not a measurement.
{"series": "Adsorption of the hydrogen halides on bare C54-TiSi₂(001)", "what_changes": "the halogen", "about": "These values are gathered from the members' own records, and the series may have further members that aren't given here. A pair of members is compared in the methods that have both. The methods disagree on it if two put it in opposite orders, each by more than any stated margin, and it's otherwise too close to tell if one is within that margin. Signs are counted likewise. A percentage is null where the mean size is within the margin. Agreement between methods doesn't show that they're right.", "quantities": [{"quantity": "adsorption energy, in eV", "methods_and_checks": ["Plane-wave PAW DFT, with one adsorbate in a periodic slab's cell. A learned potential proposed the poses, r²SCAN+rVV10 relaxed the best, and the other functionals took its lowest structure, which they relaxed again on metals and left as it was elsewhere, so another form may be lower in them. Each value is for the lowest structure found in which the adsorbate stays whole, counted from the clean slab and the free adsorbate, and is negative for binding. A member that reacted in every start, or in effect in its lowest structure, is missing. Reactions weren't searched for and no barrier was calculated, so a member with no remark on a lower product may be only metastable too. Members can also differ in their cell, as each one's coverage shows, and unlike surfaces in their slab's thickness and in how fully they're ended."], "members": [{"member": "HF", "note": "0.6 per nm²; F bonded to the surface's Ti at 2.19 Å; counted from a metastable form of the clean slab; its class is unchecked against measurements", "r²SCAN+rVV10": -0.73, "rev-vdW-DF2": -0.64, "optB88-vdW": -0.71, "RPBE": -0.36}, {"member": "HCl", "note": "0.6 per nm²; Cl bonded to the surface's Ti at 2.65 Å; counted from a metastable form of the clean slab; its class is unchecked against measurements; its own record has a doubt. ", "r²SCAN+rVV10": -0.54, "RPBE": -0.12}, {"member": "HBr", "note": "0.6 per nm²; Br bonded to the surface's Ti at 2.76 Å; counted from a metastable form of the clean slab; the search also met a lower product of a reaction, at -2.46 eV in r²SCAN+rVV10; its class is unchecked against measurements", "r²SCAN+rVV10": -0.59, "rev-vdW-DF2": -0.57, "optB88-vdW": -0.6, "RPBE": -0.15}], "agreement": {"margin": 0.05, "all methods": {"on_each_member's_sign": {"agree": 3, "disagree": 0}, "on_each_pair's_order": {"agree": 2, "disagree": 0, "too_close_to_tell": 1}}, "RPBE against r²SCAN+rVV10": {"on_each_member's_sign": {"agree": 3, "disagree": 0}, "on_each_pair's_order": {"agree": 2, "disagree": 0, "too_close_to_tell": 1}, "mean_difference": 0.41, "mean_absolute_difference_as_percent_of_the_mean_size": 66.1, "mean_absolute_difference_in_changes_between_members_as_percent_of_their_mean_size": 36.8}, "rev-vdW-DF2 against r²SCAN+rVV10": {"on_each_member's_sign": {"agree": 2, "disagree": 0}, "on_each_pair's_order": {"agree": 1, "disagree": 0}, "mean_difference": 0.055, "mean_absolute_difference_as_percent_of_the_mean_size": 8.3, "mean_absolute_difference_in_changes_between_members_as_percent_of_their_mean_size": 50.0}, "optB88-vdW against r²SCAN+rVV10": {"on_each_member's_sign": {"agree": 2, "disagree": 0}, "on_each_pair's_order": {"agree": 1, "disagree": 0}, "mean_difference": 0.005, "mean_absolute_difference_as_percent_of_the_mean_size": 2.3, "mean_absolute_difference_in_changes_between_members_as_percent_of_their_mean_size": 21.4}}}]}